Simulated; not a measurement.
{"material": "R3m MoS₂(0001) on Cmcm CaPtO₃(010)", "family": "junctions of semiconductors and insulators", "design": {"substrate": "CaPtO3", "film": "MoS2 R3m", "fit": 1}, "method": "One abrupt interface between two stoichiometric slabs in vacuum, at 0 K, with the film strained to the substrate. Indices are on the axes of each space group's standard setting. Each crystal was relaxed beforehand in r²SCAN+rVV10 in VASP. The learned potential PET-MAD ranked its faces and endings, and with D3 chose the arrangement, and but for magnetic metals and some other magnets set the film's thinning and inner displacements and each slab's far face, which DFT holds as they are. r²SCAN+rVV10 in our DFT code (PAW, 480 eV, dipole correction) relaxed up to 6 Å on each side of the interface, and the same atoms of each slab alone, for up to three pairs of endings. The values are those of the pair with the highest work of separation less the cost of its two cuts, which is the potential's less what the bare slabs gain in DFT. Band edges are those of the unstrained bulk crystals in HSE06, plus any spin–orbit shift from r²SCAN in VASP, lined up by the atoms' potentials in each slab's middle, and followed to the interface along any field there.", "check_against_measurements": {"summary": "The valence offsets were compared with published measurements on 103 pairs, whatever face was measured, and the conduction offsets on 40, many of them derived from measured gaps. They were 0.91 and 0.93 eV off (root mean square). Half of the valence offsets were within 0.38 eV, but 19 missed by over 1 eV, and the worst by 3.9 eV. Sorted afterwards, those with a face that is said to be made neutral by a partly filled plane, or with a warning of a field, did no better than predicting no change, and those with a gap of over 6 eV were about 1.2 eV off. The work and the dipole are unchecked. About a fifth of the library was added after this comparison: most of its magnets, ordered alloys and semimetals, every crystal of over 24 atoms, and those with Pr, Nd or a noble gas.", "properties": {"valence offset": {"bar": "missed, with a mean error in a change of 0.92 eV, against a bar of 0.35 and 1.76 for predicting no change", "least_change_taken_as_resolved": "0.95 eV"}, "conduction offset": {"bar": "missed, with a mean error in a change of 0.70 eV, against a bar of 0.35 and 1.42 for predicting no change", "least_change_taken_as_resolved": "0.95 eV"}}}, "known_limit": "Our DFT code often warns that a k-mesh, which is shifted off Γ, lacks the crystal's symmetry. For 107 bulk crystals with that warning, the HSE06 gaps were within 0.1 eV of VASP's. Its effect on the slabs is untested.", "warnings": ["Nothing tests how far the two crystals would react in time, or whether this interface could be grown. Other faces, endings or oxygen contents can give very different values."], "caution": "Some of these results are doubtful; see the notes after them.", "substrate": {"formula": "CaPtO3", "space_group": "Cmcm", "lattice_lengths_A": [3.142, 9.849, 7.357], "face": "(010)", "cells_in_the_ending": 1, "outer_planes_before_relaxing": "Ca, O₂ at 1.2 Å, O at 1.7 Å, Pt₂ at 2.5 Å (the cut goes through a plane of Ca₂, and leaves it partly filled, with Ca)", "on_the_relaxed_bare_face": "each element's outermost atom lies at a depth of 0.0 Å for Ca, 0.8 Å for O and 2.1 Å for Pt", "hse06_gap_eV": 3.11, "r2scan_rvv10_gap_without_spin_orbit_coupling_eV": 1.64, "spin_orbit_coupling_included": true, "bare_ionisation_energy_eV": 2.81, "bare_electron_affinity_eV": -0.3}, "film": {"formula": "MoS2", "space_group": "R3m", "lattice_lengths_A": [3.178, 3.178, 18.608], "face": "(0001)", "cells_in_the_ending": 1, "outer_planes_before_relaxing": "S, Mo at 1.6 Å", "on_the_relaxed_bare_face": "each element's outermost atom lies at a depth of 0.0 Å for S and 1.6 Å for Mo", "note": "The lattice lengths are the unstrained crystal's, and the bare levels the strained film's.", "hse06_gap_eV": 1.41, "r2scan_rvv10_gap_without_spin_orbit_coupling_eV": 1.02, "spin_orbit_coupling_included": true, "bare_ionisation_energy_eV": 5.72, "bare_electron_affinity_eV": 4.31}, "fit": "8 cells of MoS₂(0001) on 3 of CaPtO₃(010), with [1-210] along [100], in 69.3 Å² and 246 atoms; the film is strained by +0.2% and −1.1% in the plane and +0.6% along its normal", "values": {"valence_offset_eV": -0.07, "conduction_offset_eV": -1.77, "work_of_separation_J_per_m2": 0.71, "shortest_distance_across_A": 2.82, "interface_dipole_eV": 2.83, "alignment": "between types I and II, as the two valence edges are nearly level"}, "standard_errors": {}, "definitions": {"valence_offset_eV": "The film's valence edge less the substrate's.", "conduction_offset_eV": "The film's conduction edge less the substrate's.", "work_of_separation_J_per_m2": "The energy to part the interface into two relaxed slabs, with the film still strained.", "shortest_distance_across_A": "The shortest distance between an atom of the substrate and one of the film.", "interface_dipole_eV": "How far joining raises the film's levels against the substrate's, from where a common vacuum level puts them."}, "search": ["the learned potential PET-MAD, with D3's dispersion, relaxed 32 placings of 3 pairs of endings, and has a work of separation of 1.01 J/m² for this one", "CaPtO₃ ends, before relaxing and in one cell of its face, in Ca, O₂ at 1.2 Å, O at 1.7 Å, Pt₂ at 2.5 Å (the cut goes through a plane of Ca₂, and leaves it partly filled, with Ca)", "MoS₂ ends, before relaxing and in one cell of its face, in S, Mo at 1.6 Å"], "other_endings": ["in the same DFT with CaPtO₃ ending in Ca, O₂ at 1.2 Å, O at 1.6 Å, Pt₂ at 2.5 Å (the cut goes through a plane of Ca₂, and leaves it partly filled, with Ca), which ranks 0.09 J/m² behind: valence offset +0.37 eV, conduction offset −1.33 eV, dipole +2.40 eV and work of separation 0.72 J/m², with a bare ionisation energy of 3.69 eV for CaPtO₃ and S–Ca nearest across (its joined cell's furthest atom, of Ca, moved 0.55 Å; less sure, for a field in a slab, next to no gap in the joined cell and states deep in a bare slab's gap)", "in the same DFT with CaPtO₃ ending in O, Pt at 1.3 Å, O at 2.1 Å, O at 2.5 Å (the cut goes through a plane of O₂, and leaves it partly filled, with O), which ranks 0.54 J/m² behind: valence offset +2.28 eV, conduction offset +0.58 eV, dipole −1.03 eV and work of separation 0.22 J/m², with a bare ionisation energy of 9.03 eV for CaPtO₃ and S–O nearest across (its joined cell's furthest atom, of O, moved 0.32 Å; less sure, for charge in r²SCAN's own bands and states deep in a bare slab's gap)"], "bonding": "shortest distance across 2.82 Å (S–Ca, the film's atom first); contacts within 1.17 times their covalent radii and 0.7 Å of both atoms' shortest: S–Ca 10.1 per nm² at 2.82–3.18 Å", "structure": {"cell_A": [[3.142, 0.0, 0.0], [0.0, 22.071, 0.0], [0.0, 0.0, 61.44]], "symbols": "Ca O O O Pt Pt O O O Ca Ca O O O Pt Pt O O O Ca Ca O O O Pt Pt O O O Ca Ca O O O Pt Pt O O O Ca Ca O O O Pt Pt O O O Ca Ca O O O Pt Pt O O O Ca Ca O O O Pt Pt O O O Ca Ca O O O Pt Pt O O O Ca Ca O O O Pt Pt O O O Ca Ca O O O Pt Pt O O O Ca Ca O O O Pt Pt O O O Ca Ca O O O Pt Pt O O O Ca Ca O O O Pt Pt O O O Ca Ca O O O Pt Pt O O O Ca Ca O O O Pt Pt O O O Ca S Mo S S Mo S S Mo S S Mo S S Mo S S Mo S S Mo S S Mo S S Mo S S Mo S S Mo S S Mo S S Mo S S Mo S S Mo S S Mo S S Mo S S Mo S S Mo S S Mo S S Mo S S Mo S S Mo S S Mo S S Mo S S Mo S S Mo S S Mo S S Mo S S Mo S S Mo S S Mo S", "substrate_atoms": 150, "positions_from_the_learned_potential_A": [[1.56, 1.84, 6.62], [1.57, 7.08, 7.45], [1.57, 3.95, 7.45], [3.14, 1.84, 8.01], [0.0, 3.73, 8.73], [0.0, 22.02, 8.73], [0.0, 5.52, 9.53], [1.57, 0.29, 10.01], [1.57, 3.39, 10.01], [3.14, 1.84, 11.17], [1.57, 5.52, 11.21], [0.0, 7.01, 12.39], [0.0, 4.03, 12.39], [1.57, 1.84, 12.84], [1.57, 3.68, 13.66], [1.57, 0.0, 13.66], [1.57, 5.52, 14.47], [0.0, 0.35, 14.93], [0.0, 3.33, 14.93], [1.57, 1.84, 16.11], [0.0, 5.52, 16.13], [1.57, 7.01, 17.31], [1.57, 4.03, 17.31], [0.0, 1.84, 17.76], [0.0, 3.68, 18.58], [0.0, 0.0, 18.58], [0.0, 5.52, 19.4], [1.57, 0.35, 19.85], [1.57, 3.33, 19.85], [3.14, 1.84, 21.03], [1.57, 5.52, 21.05], [0.0, 7.01, 22.23], [0.0, 4.03, 22.23], [1.57, 1.84, 22.69], [1.57, 3.68, 23.51], [1.57, 0.0, 23.51], [1.57, 5.52, 24.32], [0.0, 0.35, 24.78], [0.0, 3.33, 24.78], [1.58, 1.82, 25.97], [0.01, 5.52, 26.0], [1.6, 7.06, 27.12], [1.6, 3.97, 27.11], [0.0, 1.82, 27.63], [0.04, 3.63, 28.4], [3.13, 0.02, 28.44], [0.1, 5.51, 29.1], [1.56, 0.29, 29.69], [1.61, 3.38, 29.65], [1.68, 5.51, 30.54], [1.56, 9.2, 6.62], [1.57, 14.44, 7.45], [1.57, 11.31, 7.45], [3.14, 9.2, 8.01], [0.0, 11.08, 8.73], [0.0, 7.31, 8.73], [0.0, 12.87, 9.53], [1.57, 7.65, 10.01], [1.57, 10.74, 10.01], [3.14, 9.2, 11.17], [1.57, 12.87, 11.21], [0.0, 14.37, 12.39], [0.0, 11.38, 12.39], [1.57, 9.2, 12.84], [1.57, 11.04, 13.66], [1.57, 7.36, 13.66], [1.57, 12.87, 14.47], [0.0, 7.7, 14.93], [0.0, 10.69, 14.93], [1.57, 9.2, 16.11], [0.0, 12.87, 16.13], [1.57, 14.37, 17.31], [1.57, 11.38, 17.31], [0.0, 9.2, 17.76], [0.0, 11.04, 18.58], [0.0, 7.36, 18.58], [0.0, 12.87, 19.4], [1.57, 7.7, 19.85], [1.57, 10.69, 19.85], [3.14, 9.2, 21.03], [1.57, 12.87, 21.05], [0.0, 14.37, 22.23], [0.0, 11.38, 22.23], [1.57, 9.2, 22.69], [1.57, 11.04, 23.51], [1.57, 7.36, 23.51], [1.57, 12.87, 24.32], [0.0, 7.7, 24.78], [0.0, 10.69, 24.78], [1.58, 9.21, 25.97], [3.14, 12.88, 26.02], [1.55, 14.41, 27.16], [1.57, 11.36, 27.14], [0.0, 9.21, 27.63], [3.14, 11.01, 28.44], [0.03, 7.41, 28.41], [3.09, 12.88, 29.19], [1.6, 7.64, 29.66], [1.56, 10.75, 29.68], [1.52, 12.86, 30.66], [1.56, 16.55, 6.62], [1.57, 21.79, 7.45], [1.57, 18.67, 7.45], [3.14, 16.55, 8.01], [0.0, 18.44, 8.73], [0.0, 14.67, 8.73], [0.0, 20.23, 9.53], [1.57, 15.01, 10.01], [1.57, 18.1, 10.01], [3.14, 16.55, 11.17], [1.57, 20.23, 11.21], [0.0, 21.72, 12.39], [0.0, 18.74, 12.39], [1.57, 16.55, 12.84], [1.57, 18.39, 13.66], [1.57, 14.71, 13.66], [1.57, 20.23, 14.47], [0.0, 15.06, 14.93], [0.0, 18.04, 14.93], [1.57, 16.55, 16.11], [0.0, 20.23, 16.13], [1.57, 21.72, 17.31], [1.57, 18.74, 17.31], [0.0, 16.55, 17.76], [0.0, 18.39, 18.58], [0.0, 14.71, 18.58], [0.0, 20.23, 19.4], [1.57, 15.06, 19.85], [1.57, 18.04, 19.85], [3.14, 16.55, 21.03], [1.57, 20.23, 21.05], [0.0, 21.72, 22.23], [0.0, 18.74, 22.23], [1.57, 16.55, 22.69], [1.57, 18.39, 23.51], [1.57, 14.71, 23.51], [1.57, 20.23, 24.32], [0.0, 15.06, 24.78], [0.0, 18.04, 24.78], [1.56, 16.55, 26.0], [3.14, 20.22, 26.02], [1.56, 21.75, 27.15], [1.55, 18.7, 27.16], [3.13, 16.56, 27.66], [3.12, 18.36, 28.46], [3.12, 14.75, 28.46], [3.08, 20.23, 29.2], [1.55, 14.99, 29.71], [1.54, 18.12, 29.71], [1.5, 20.26, 30.67], [1.3, 5.52, 54.82], [1.3, 3.68, 53.26], [1.3, 5.52, 51.71], [2.88, 6.45, 48.67], [2.88, 4.61, 47.11], [2.88, 6.45, 45.55], [2.88, 4.61, 42.43], [1.31, 5.53, 40.87], [2.88, 4.61, 39.31], [1.28, 5.52, 36.37], [1.29, 3.67, 34.79], [1.26, 5.54, 33.31], [2.87, 2.76, 54.82], [2.87, 0.92, 53.26], [2.87, 2.76, 51.71], [1.31, 3.69, 48.67], [1.31, 1.85, 47.11], [1.3, 3.69, 45.55], [1.31, 1.85, 42.43], [2.88, 2.77, 40.87], [1.3, 1.85, 39.31], [2.86, 2.73, 36.33], [2.87, 0.94, 34.71], [2.86, 2.81, 33.19], [1.3, 0.0, 54.82], [1.3, 20.24, 53.26], [1.3, 0.0, 51.71], [2.88, 0.93, 48.67], [2.88, 21.17, 47.11], [2.88, 0.93, 45.55], [2.88, 21.16, 42.43], [1.31, 0.01, 40.87], [2.88, 21.16, 39.31], [1.31, 22.06, 36.25], [1.33, 20.25, 34.66], [1.31, 0.05, 33.13], [2.87, 19.31, 54.82], [2.87, 17.48, 53.26], [2.87, 19.31, 51.71], [1.31, 20.24, 48.67], [1.31, 18.41, 47.11], [1.3, 20.24, 45.55], [1.31, 18.4, 42.43], [2.88, 19.33, 40.87], [1.3, 18.4, 39.31], [2.9, 19.31, 36.21], [2.9, 17.47, 34.64], [2.91, 19.32, 33.1], [1.3, 16.55, 54.82], [1.3, 14.72, 53.26], [1.3, 16.55, 51.71], [2.88, 17.48, 48.67], [2.88, 15.65, 47.11], [2.88, 17.48, 45.55], [2.88, 15.64, 42.43], [1.31, 16.57, 40.87], [2.88, 15.64, 39.31], [1.33, 16.57, 36.21], [1.33, 14.75, 34.66], [1.33, 16.55, 33.07], [2.87, 13.8, 54.82], [2.87, 11.96, 53.26], [2.87, 13.8, 51.71], [1.31, 14.72, 48.67], [1.31, 12.89, 47.11], [1.3, 14.72, 45.55], [1.31, 12.88, 42.43], [2.88, 13.81, 40.87], [1.3, 12.88, 39.31], [2.89, 13.84, 36.24], [2.88, 11.97, 34.71], [2.91, 13.79, 33.12], [1.3, 11.04, 54.82], [1.3, 9.2, 53.26], [1.3, 11.04, 51.71], [2.88, 11.97, 48.67], [2.88, 10.13, 47.11], [2.88, 11.96, 45.55], [2.88, 10.13, 42.43], [1.31, 11.05, 40.87], [2.88, 10.12, 39.31], [1.3, 11.07, 36.28], [1.29, 9.2, 34.75], [1.3, 11.02, 33.17], [2.87, 8.28, 54.82], [2.87, 6.44, 53.26], [2.87, 8.28, 51.71], [1.31, 9.21, 48.67], [1.31, 7.37, 47.11], [1.3, 9.21, 45.55], [1.31, 7.37, 42.43], [2.88, 8.29, 40.87], [1.3, 7.37, 39.31], [2.86, 8.32, 36.34], [2.85, 6.48, 34.82], [2.86, 8.27, 33.2]], "relaxed_positions_A": [[1.56, 1.84, 6.62], [1.57, 7.08, 7.45], [1.57, 3.95, 7.45], [3.14, 1.84, 8.01], [0.0, 3.73, 8.73], [0.0, 22.02, 8.73], [0.0, 5.52, 9.53], [1.57, 0.29, 10.01], [1.57, 3.39, 10.01], [3.14, 1.84, 11.17], [1.57, 5.52, 11.21], [0.0, 7.01, 12.39], [0.0, 4.03, 12.39], [1.57, 1.84, 12.84], [1.57, 3.68, 13.66], [1.57, 0.0, 13.66], [1.57, 5.52, 14.47], [0.0, 0.35, 14.93], [0.0, 3.33, 14.93], [1.57, 1.84, 16.11], [0.0, 5.52, 16.13], [1.57, 7.01, 17.31], [1.57, 4.03, 17.31], [0.0, 1.84, 17.76], [0.0, 3.68, 18.58], [0.0, 0.0, 18.58], [0.0, 5.52, 19.4], [1.57, 0.35, 19.85], [1.57, 3.33, 19.85], [3.14, 1.84, 21.03], [1.57, 5.52, 21.05], [0.0, 7.01, 22.23], [0.0, 4.03, 22.23], [1.57, 1.84, 22.69], [1.57, 3.68, 23.51], [1.57, 0.0, 23.51], [1.57, 5.52, 24.32], [0.0, 0.35, 24.78], [0.0, 3.33, 24.78], [1.57, 1.83, 25.94], [0.01, 5.52, 25.98], [1.59, 7.06, 27.11], [1.59, 3.97, 27.11], [0.0, 1.82, 27.6], [0.02, 3.62, 28.39], [3.13, 0.03, 28.42], [0.07, 5.52, 29.08], [1.56, 0.29, 29.67], [1.59, 3.39, 29.64], [1.64, 5.51, 30.49], [1.56, 9.2, 6.62], [1.57, 14.44, 7.45], [1.57, 11.31, 7.45], [3.14, 9.2, 8.01], [0.0, 11.08, 8.73], [0.0, 7.31, 8.73], [0.0, 12.87, 9.53], [1.57, 7.65, 10.01], [1.57, 10.74, 10.01], [3.14, 9.2, 11.17], [1.57, 12.87, 11.21], [0.0, 14.37, 12.39], [0.0, 11.38, 12.39], [1.57, 9.2, 12.84], [1.57, 11.04, 13.66], [1.57, 7.36, 13.66], [1.57, 12.87, 14.47], [0.0, 7.7, 14.93], [0.0, 10.69, 14.93], [1.57, 9.2, 16.11], [0.0, 12.87, 16.13], [1.57, 14.37, 17.31], [1.57, 11.38, 17.31], [0.0, 9.2, 17.76], [0.0, 11.04, 18.58], [0.0, 7.36, 18.58], [0.0, 12.87, 19.4], [1.57, 7.7, 19.85], [1.57, 10.69, 19.85], [3.14, 9.2, 21.03], [1.57, 12.87, 21.05], [0.0, 14.37, 22.23], [0.0, 11.38, 22.23], [1.57, 9.2, 22.69], [1.57, 11.04, 23.51], [1.57, 7.36, 23.51], [1.57, 12.87, 24.32], [0.0, 7.7, 24.78], [0.0, 10.69, 24.78], [1.57, 9.21, 25.94], [3.14, 12.88, 25.99], [1.55, 14.41, 27.16], [1.56, 11.36, 27.14], [0.0, 9.21, 27.61], [3.13, 11.01, 28.42], [0.02, 7.41, 28.39], [3.1, 12.87, 29.17], [1.59, 7.65, 29.64], [1.56, 10.75, 29.67], [1.53, 12.85, 30.61], [1.56, 16.55, 6.62], [1.57, 21.79, 7.45], [1.57, 18.67, 7.45], [3.14, 16.55, 8.01], [0.0, 18.44, 8.73], [0.0, 14.67, 8.73], [0.0, 20.23, 9.53], [1.57, 15.01, 10.01], [1.57, 18.1, 10.01], [3.14, 16.55, 11.17], [1.57, 20.23, 11.21], [0.0, 21.72, 12.39], [0.0, 18.74, 12.39], [1.57, 16.55, 12.84], [1.57, 18.39, 13.66], [1.57, 14.71, 13.66], [1.57, 20.23, 14.47], [0.0, 15.06, 14.93], [0.0, 18.04, 14.93], [1.57, 16.55, 16.11], [0.0, 20.23, 16.13], [1.57, 21.72, 17.31], [1.57, 18.74, 17.31], [0.0, 16.55, 17.76], [0.0, 18.39, 18.58], [0.0, 14.71, 18.58], [0.0, 20.23, 19.4], [1.57, 15.06, 19.85], [1.57, 18.04, 19.85], [3.14, 16.55, 21.03], [1.57, 20.23, 21.05], [0.0, 21.72, 22.23], [0.0, 18.74, 22.23], [1.57, 16.55, 22.69], [1.57, 18.39, 23.51], [1.57, 14.71, 23.51], [1.57, 20.23, 24.32], [0.0, 15.06, 24.78], [0.0, 18.04, 24.78], [1.56, 16.55, 25.97], [3.14, 20.22, 26.0], [1.56, 21.74, 27.14], [1.55, 18.7, 27.16], [3.13, 16.56, 27.65], [3.12, 18.36, 28.45], [3.12, 14.75, 28.44], [3.09, 20.23, 29.17], [1.55, 14.99, 29.7], [1.55, 18.12, 29.7], [1.52, 20.26, 30.62], [1.31, 5.51, 54.86], [1.31, 3.67, 53.3], [1.31, 5.5, 51.75], [2.88, 6.43, 48.71], [2.88, 4.6, 47.15], [2.88, 6.43, 45.59], [2.88, 4.59, 42.47], [1.31, 5.52, 40.91], [2.88, 4.59, 39.35], [1.29, 5.52, 36.36], [1.3, 3.67, 34.78], [1.28, 5.54, 33.29], [2.88, 2.75, 54.86], [2.88, 0.91, 53.3], [2.88, 2.75, 51.75], [1.31, 3.67, 48.71], [1.31, 1.84, 47.15], [1.31, 3.67, 45.59], [1.31, 1.84, 42.47], [2.88, 2.76, 40.91], [1.31, 1.83, 39.35], [2.88, 2.72, 36.32], [2.89, 0.94, 34.7], [2.88, 2.81, 33.19], [1.31, -0.01, 54.86], [1.31, 20.22, 53.3], [1.31, -0.01, 51.75], [2.88, 0.92, 48.71], [2.88, 21.15, 47.15], [2.88, 0.91, 45.59], [2.88, 21.15, 42.47], [1.31, 0.0, 40.91], [2.88, 21.15, 39.35], [1.32, 22.06, 36.24], [1.34, 20.27, 34.65], [1.32, 0.05, 33.11], [2.88, 19.3, 54.86], [2.88, 17.46, 53.3], [2.88, 19.3, 51.75], [1.31, 20.23, 48.71], [1.31, 18.39, 47.15], [1.31, 20.23, 45.59], [1.31, 18.39, 42.47], [2.88, 19.31, 40.91], [1.31, 18.39, 39.35], [2.91, 19.3, 36.19], [2.91, 17.46, 34.62], [2.92, 19.33, 33.08], [1.31, 16.54, 54.86], [1.31, 14.7, 53.3], [1.31, 16.54, 51.75], [2.88, 17.47, 48.71], [2.88, 15.63, 47.15], [2.88, 17.47, 45.59], [2.88, 15.63, 42.47], [1.31, 16.55, 40.91], [2.88, 15.63, 39.35], [1.34, 16.57, 36.19], [1.34, 14.75, 34.63], [1.34, 16.56, 33.04], [2.88, 13.78, 54.86], [2.88, 11.95, 53.3], [2.88, 13.78, 51.75], [1.31, 14.71, 48.71], [1.31, 12.87, 47.15], [1.31, 14.71, 45.59], [1.31, 12.87, 42.47], [2.88, 13.79, 40.91], [1.31, 12.87, 39.35], [2.91, 13.84, 36.21], [2.89, 11.97, 34.7], [2.92, 13.78, 33.09], [1.31, 11.02, 54.86], [1.31, 9.19, 53.3], [1.31, 11.02, 51.75], [2.88, 11.95, 48.71], [2.88, 10.12, 47.15], [2.88, 11.95, 45.59], [2.88, 10.11, 42.47], [1.31, 11.04, 40.91], [2.88, 10.11, 39.35], [1.32, 11.08, 36.27], [1.31, 9.21, 34.74], [1.31, 11.02, 33.15], [2.88, 8.26, 54.86], [2.88, 6.43, 53.3], [2.88, 8.26, 51.75], [1.31, 9.19, 48.71], [1.31, 7.36, 47.15], [1.31, 9.19, 45.59], [1.31, 7.35, 42.47], [2.88, 8.28, 40.91], [1.31, 7.35, 39.35], [2.87, 8.33, 36.33], [2.86, 6.48, 34.81], [2.87, 8.27, 33.19]], "largest_force_eV_per_A": 0.007}, "notes_on_the_results": {"warnings": ["Alone, the slab of CaPtO₃ has states deep in its gap, as a face that isn't fully reconstructed does. Its bare levels, the dipole and the work may therefore be far from a real surface's, and so may the line-up where the crystals hardly bond.", "The joined cell has next to no gap in r²SCAN, so the offsets depend on how the states there are filled."]}, "run_times": ["structure search with the learned potential PET-MAD and D3 (246 atoms): 504 s on 16 vCPUs (AMD EPYC).", "r²SCAN+rVV10 potentials and edges of a bulk crystal in our DFT code, 2 runs (3 to 10 atoms): 5 to 9 s each on 16 vCPUs (AMD EPYC).", "HSE06 band edges of a bulk crystal in our DFT code, 2 runs (3 to 10 atoms): 6 to 17 s each on 16 vCPUs (AMD EPYC).", "r²SCAN+rVV10 relaxation of a slab in our DFT code, 3 runs (246 atoms): 1,022 to 1,627 s each on 60 vCPUs (Intel Xeon).", "r²SCAN+rVV10 single point of a slab in our DFT code, 3 runs (246 atoms): 536 to 827 s each on 60 vCPUs (AMD EPYC, Intel Xeon).", "r²SCAN+rVV10 relaxation of a slab in our DFT code, 4 runs (96 to 150 atoms): 51 to 589 s each on 16 vCPUs (AMD EPYC, Intel Xeon).", "r²SCAN+rVV10 single point of a slab in our DFT code, 4 runs (96 to 150 atoms): 65 to 272 s each on 16 vCPUs (AMD EPYC, Intel Xeon)."]}